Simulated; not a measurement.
{"material": "Fm-3m LaS(100) on P-3m1 SrZn₂As₂(10-11)", "family": "metals on semiconductors and insulators", "design": {"substrate": "SrZn2As2", "film": "LaS", "fit": 1}, "method": "One abrupt interface between two stoichiometric slabs in vacuum, at 0 K, with the film strained to the substrate. Indices are on the axes of each space group's standard setting. Each crystal was relaxed beforehand in r²SCAN+rVV10 in VASP. The learned potential PET-MAD ranked its faces and endings, and with D3 chose the arrangement, and but for magnetic metals and some other magnets set the film's thinning and inner displacements and each slab's far face, which DFT holds as they are. r²SCAN+rVV10 in our DFT code (PAW, 480 eV, dipole correction) relaxed up to 6 Å on each side of the interface, and the same atoms of each slab alone, for up to three pairs of endings. The values are those of the pair with the highest work of separation less the cost of its two cuts, which is the potential's less what the bare slabs gain in DFT. Band edges are those of the unstrained bulk crystals in HSE06, plus any spin–orbit shift from r²SCAN in VASP, lined up by the atoms' potentials in each slab's middle, and followed to the interface along any field there.", "check_against_measurements": {"summary": "The barriers were compared with published measurements on 249 pairs, whatever face was measured and with a pair's two barriers related by its measured gap, and were 0.45 eV off for electrons and 0.53 for holes (root mean square), with the largest misses on wide gaps. Their differences between two substrates under one metal beat predicting none, though for electrons only narrowly without the gaps of over 5 eV, but those between two metals on one substrate didn't: they were 0.44 eV off against 0.38, though 70% of those measured at 0.2 eV or more had the right sign. The works were compared with those of 62 pairs, mostly from liquid drops on ceramics or glass and then raised by 28% (the median by which the solid metals' calculated surface energies exceed their liquids' measured surface tensions), and were 0.76 J/m² too high on average, most of all on nitrides, SiC and diamond, and their differences were worse than predicting none (1.04 against 0.54 J/m²). The dipole is unchecked. Where two metals' barriers were calculated to differ by 0.65 eV or more, the measured difference was typically a third of that, so a ranking of metals is the calculation's, and may not hold in real contacts. The 25 electron barriers that were calculated at 0.6 eV or less, with 1.5 eV or more for holes, were 0.5 eV too low on average. About a fifth of the library was added after this comparison: most of its magnets, ordered alloys and semimetals, every crystal of over 24 atoms, and those with Pr, Nd or a noble gas. Eleven electron barriers with those metals, seven of them Cr's, were then 0.77 eV off, or 0.43 without Cr on BN, which was 2.2 eV too low. Three more were stopped unfinished.", "properties": {"electron barrier": {"bar": "missed, with an error in a change of substrate of 0.63 eV, against a bar of 0.40 and 1.31 for predicting no change", "least_change_taken_as_resolved": "0.65 eV"}, "hole barrier": {"bar": "missed, with an error in a change of substrate of 0.80 eV, against a bar of 0.40 and 1.71 for predicting no change", "least_change_taken_as_resolved": "0.8 eV"}}, "failed": {"a barrier's change between two metals on one substrate": "an error of 0.44 eV, against a bar of 0.40 and 0.38 for predicting no change", "work of separation": "an error in a change of 1.04 J/m², against a bar of 0.45 and 0.54 for predicting no change"}}, "warnings": ["Nothing tests how far the two crystals would react in time, or whether this interface could be grown. Other faces, endings or oxygen contents can give very different values."], "caution": "Some of these results are doubtful; see the notes after them.", "substrate": {"formula": "SrZn2As2", "space_group": "P-3m1", "lattice_lengths_A": [4.202, 4.202, 7.247], "face": "(10-11)", "cells_in_the_ending": 1, "outer_planes_before_relaxing": "Zn, SrAs at 0.9 Å, As at 1.2 Å, Zn at 1.9 Å", "on_the_relaxed_bare_face": "each element's outermost atom lies at a depth of 0.0 Å for Zn, 0.1 Å for As and 0.3 Å for Sr", "hse06_gap_eV": 1.09, "r2scan_rvv10_gap_without_spin_orbit_coupling_eV": 0.73, "spin_orbit_coupling_included": true, "bare_ionisation_energy_eV": 3.84, "bare_electron_affinity_eV": 2.75}, "film": {"formula": "LaS", "space_group": "Fm-3m", "lattice_lengths_A": [5.866, 5.866, 5.866], "face": "(100)", "cells_in_the_ending": 1, "outer_planes_before_relaxing": "LaS, LaS at 2.9 Å", "on_the_relaxed_bare_face": "each element's outermost atom lies at a depth of 0.0 Å for S and 0.3 Å for La", "note": "The lattice lengths are the unstrained crystal's, and the bare levels the strained film's.", "bare_work_function_eV": 2.04}, "fit": "4 cells of LaS(100) on 2 of SrZn₂As₂(10-11), with [011] along [1-210], in 68.2 Å² and 102 atoms; the film is strained by +1.3% and −2.2% in the plane and +0.3% along its normal", "values": {"electron_barrier_eV": 0.22, "hole_barrier_eV": 0.86, "work_of_separation_J_per_m2": 1.0, "shortest_distance_across_A": 2.59, "interface_dipole_eV": -0.93}, "standard_errors": {"electron_barrier_eV": 0.2, "hole_barrier_eV": 0.2, "interface_dipole_eV": 0.2}, "definitions": {"electron_barrier_eV": "The substrate's conduction edge less the Fermi level.", "hole_barrier_eV": "The Fermi level less the substrate's valence edge.", "work_of_separation_J_per_m2": "The energy to part the interface into two relaxed slabs, with the film still strained.", "shortest_distance_across_A": "The shortest distance between an atom of the substrate and one of the film.", "interface_dipole_eV": "How far joining raises the film's levels against the substrate's, from where a common vacuum level puts them.", "standard_errors": "Rough allowances for tied endings, a field in a slab, charge in r²SCAN's bands or a semimetal's gap on the k-mesh. They aren't statistical, and leave out the method's own error."}, "search": ["the learned potential PET-MAD, with D3's dispersion, relaxed 32 placings, and has a work of separation of 1.01 J/m² for this one", "SrZn₂As₂ ends, before relaxing and in one cell of its face, in Zn, SrAs at 0.9 Å, As at 1.2 Å, Zn at 1.9 Å", "LaS ends, before relaxing and in one cell of its face, in LaS, LaS at 2.9 Å"], "other_endings": [], "bonding": "shortest distance across 2.59 Å (S–Zn, the film's atom first); contacts within 1.17 times their covalent radii and 0.7 Å of both atoms' shortest: S–Zn 2.9 per nm² at 2.59 Å, S–Sr 2.9 per nm² at 3.08 Å, La–As 5.9 per nm² at 3.20–3.29 Å", "structure": {"cell_A": [[4.202, 0.0, 0.0], [0.0, 16.219, 0.0], [0.0, 0.0, 46.08]], "symbols": "Zn As Sr As Zn Zn As Sr As Zn Zn As Sr As Zn Zn As Sr As Zn Zn As Sr As Zn Zn As Sr As Zn Zn As Sr As Zn Zn As Sr As Zn Zn As Sr As Zn Zn As Sr As Zn Zn As Sr As Zn Zn As Sr As Zn Zn As Sr As Zn Zn As Sr As Zn La S La S La S La S La S La S La S La S La S La S La S La S La S La S La S La S", "substrate_atoms": 70, "positions_from_the_learned_potential_A": [[4.2, 2.88, 7.06], [2.1, 4.11, 7.21], [4.19, 6.38, 7.4], [4.19, 0.54, 7.59], [2.1, 1.65, 8.52], [2.1, 4.52, 9.73], [4.2, 5.74, 10.47], [2.1, 8.04, 10.7], [2.1, 2.23, 10.94], [0.0, 3.44, 11.65], [4.2, 6.19, 12.98], [2.1, 7.38, 13.74], [2.1, 1.58, 13.94], [4.2, 3.88, 14.14], [2.1, 5.07, 14.9], [2.1, 7.83, 16.23], [2.1, 0.91, 16.99], [0.0, 3.21, 17.19], [2.1, 5.51, 17.39], [0.0, 6.7, 18.15], [2.1, 1.35, 19.48], [0.0, 2.54, 20.25], [2.1, 4.84, 20.45], [4.2, 7.15, 20.65], [0.0, 0.23, 21.41], [4.2, 2.98, 22.74], [2.06, 4.19, 23.49], [4.13, 6.5, 23.69], [0.11, 0.67, 23.91], [2.23, 1.87, 24.59], [2.06, 4.74, 25.91], [4.03, 5.91, 26.86], [0.29, 0.09, 26.95], [2.37, 2.36, 27.08], [0.28, 3.59, 27.58], [2.1, 10.99, 7.06], [4.2, 12.22, 7.21], [2.09, 14.49, 7.4], [2.09, 8.65, 7.59], [4.2, 9.76, 8.52], [0.0, 12.63, 9.73], [2.1, 13.84, 10.47], [4.2, 16.14, 10.7], [4.2, 10.34, 10.94], [2.1, 11.54, 11.65], [2.1, 14.3, 12.98], [0.0, 15.49, 13.74], [0.0, 9.69, 13.94], [2.1, 11.99, 14.14], [0.0, 13.18, 14.9], [4.2, 15.94, 16.23], [0.0, 9.02, 16.99], [2.1, 11.32, 17.19], [4.2, 13.62, 17.39], [2.1, 14.81, 18.15], [4.2, 9.46, 19.48], [2.1, 10.65, 20.25], [-0.0, 12.95, 20.45], [2.1, 15.26, 20.65], [2.1, 8.33, 21.41], [2.1, 11.09, 22.74], [0.04, 12.3, 23.49], [2.17, 14.61, 23.69], [1.99, 8.78, 23.91], [4.07, 9.98, 24.59], [0.06, 12.86, 25.9], [2.29, 14.01, 26.86], [1.82, 8.2, 26.95], [3.93, 10.47, 27.08], [1.83, 11.7, 27.58], [1.06, 12.06, 38.77], [3.17, 14.09, 39.02], [3.17, 14.09, 35.97], [1.07, 12.06, 35.96], [1.08, 12.06, 33.08], [3.15, 14.09, 32.98], [3.09, 14.08, 30.03], [1.11, 12.07, 30.14], [1.06, 8.0, 38.77], [3.17, 10.03, 39.02], [3.17, 10.03, 35.97], [1.07, 8.0, 35.96], [1.1, 8.0, 33.04], [3.19, 10.03, 33.04], [3.3, 10.04, 30.15], [1.18, 8.01, 30.02], [1.06, 3.95, 38.77], [3.17, 5.98, 39.02], [3.17, 5.98, 35.97], [1.07, 3.95, 35.96], [1.06, 3.96, 33.08], [3.18, 5.98, 32.98], [3.24, 5.97, 30.02], [1.02, 3.96, 30.15], [1.06, 16.11, 38.77], [3.17, 1.92, 39.02], [3.17, 1.92, 35.97], [1.07, 16.11, 35.96], [1.03, 16.11, 33.04], [3.14, 1.92, 33.04], [3.03, 1.93, 30.15], [0.94, 16.12, 30.03]], "relaxed_positions_A": [[4.2, 2.88, 7.06], [2.1, 4.11, 7.21], [4.19, 6.38, 7.4], [4.19, 0.54, 7.59], [2.1, 1.65, 8.52], [2.1, 4.52, 9.73], [4.2, 5.74, 10.47], [2.1, 8.04, 10.7], [2.1, 2.23, 10.94], [0.0, 3.44, 11.65], [4.2, 6.19, 12.98], [2.1, 7.38, 13.74], [2.1, 1.58, 13.94], [4.2, 3.88, 14.14], [2.1, 5.07, 14.9], [2.1, 7.83, 16.23], [2.1, 0.91, 16.99], [0.0, 3.21, 17.19], [2.1, 5.51, 17.39], [0.0, 6.7, 18.15], [2.1, 1.35, 19.48], [0.0, 2.54, 20.25], [2.1, 4.84, 20.45], [4.2, 7.15, 20.65], [0.0, 0.23, 21.41], [4.2, 2.98, 22.74], [2.06, 4.18, 23.49], [4.14, 6.49, 23.72], [0.1, 0.67, 23.89], [2.23, 1.86, 24.6], [2.05, 4.74, 25.93], [4.03, 5.9, 26.85], [0.28, 0.1, 27.0], [2.37, 2.38, 27.07], [0.28, 3.6, 27.64], [2.1, 10.99, 7.06], [4.2, 12.22, 7.21], [2.09, 14.49, 7.4], [2.09, 8.65, 7.59], [4.2, 9.76, 8.52], [0.0, 12.63, 9.73], [2.1, 13.84, 10.47], [4.2, 16.14, 10.7], [4.2, 10.34, 10.94], [2.1, 11.54, 11.65], [2.1, 14.3, 12.98], [0.0, 15.49, 13.74], [0.0, 9.69, 13.94], [2.1, 11.99, 14.14], [0.0, 13.18, 14.9], [4.2, 15.94, 16.23], [0.0, 9.02, 16.99], [2.1, 11.32, 17.19], [4.2, 13.62, 17.39], [2.1, 14.81, 18.15], [4.2, 9.46, 19.48], [2.1, 10.65, 20.25], [0.0, 12.95, 20.45], [2.1, 15.26, 20.65], [2.1, 8.33, 21.41], [2.1, 11.09, 22.74], [0.04, 12.29, 23.49], [2.17, 14.6, 23.72], [2.0, 8.78, 23.89], [4.08, 9.97, 24.6], [0.06, 12.85, 25.93], [2.28, 14.01, 26.85], [1.83, 8.21, 27.0], [3.94, 10.49, 27.07], [1.83, 11.71, 27.64], [1.06, 12.06, 38.75], [3.16, 14.09, 39.0], [3.17, 14.09, 35.95], [1.06, 12.06, 35.94], [1.08, 12.06, 33.04], [3.16, 14.09, 32.98], [3.08, 14.09, 30.04], [1.09, 12.08, 30.1], [1.06, 8.01, 38.75], [3.16, 10.04, 39.0], [3.17, 10.03, 35.95], [1.06, 8.01, 35.94], [1.09, 8.01, 32.99], [3.18, 10.03, 33.05], [3.3, 10.04, 30.17], [1.19, 8.01, 30.0], [1.06, 3.95, 38.75], [3.16, 5.98, 39.0], [3.17, 5.98, 35.95], [1.06, 3.95, 35.94], [1.05, 3.95, 33.04], [3.17, 5.98, 32.98], [3.25, 5.98, 30.04], [1.04, 3.97, 30.1], [1.06, 16.12, 38.75], [3.16, 1.93, 39.0], [3.17, 1.93, 35.95], [1.06, 16.12, 35.94], [1.04, 16.11, 32.99], [3.15, 1.92, 33.05], [3.03, 1.93, 30.17], [0.94, 16.12, 30.0]], "largest_force_eV_per_A": 0.031}, "notes_on_the_results": {"known_limit": "Against measurements of liquid metals on crystals with a gap, this method's works of separation did worse than predicting no change. They are those of ideal, clean faces, and can be many times the measured ones, above all on diamond, SiC and nitrides. ", "warnings": ["The Fermi level has reached r²SCAN's own conduction band, whose carriers hold it back, so the barriers are less sure. The edges are read just behind the relaxed atoms."]}, "run_times": ["structure search with the learned potential PET-MAD and D3 (102 atoms): 116 s on 16 vCPUs (AMD EPYC).", "r²SCAN+rVV10 potentials and edges of a bulk crystal in our DFT code (5 atoms): 5 s on 16 vCPUs (AMD EPYC).", "HSE06 band edges of a bulk crystal in our DFT code (5 atoms): 7 s on 16 vCPUs (AMD EPYC).", "r²SCAN+rVV10 relaxation of a slab in our DFT code, 3 runs (32 to 102 atoms): 56 to 300 s each on 16 vCPUs (Intel Xeon).", "r²SCAN+rVV10 single point of a slab in our DFT code, 3 runs (32 to 102 atoms): 22 to 259 s each on 16 vCPUs (Intel Xeon)."]}